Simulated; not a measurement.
{"material": "P-3m1 Ge₂Sb₂Te₅(0001) on F-43m SiC(110)", "family": "junctions of semiconductors and insulators", "design": {"substrate": "SiC", "film": "Ge2Sb2Te5", "fit": 1}, "method": "One abrupt interface between two stoichiometric slabs in vacuum, at 0 K, with the film strained to the substrate. Indices are on the axes of each space group's standard setting. Each crystal was relaxed beforehand in r²SCAN+rVV10 in VASP. The learned potential PET-MAD ranked its faces and endings, and with D3 chose the arrangement, and but for magnetic metals and some other magnets set the film's thinning and inner displacements and each slab's far face, which DFT holds as they are. r²SCAN+rVV10 in our DFT code (PAW, 480 eV, dipole correction) relaxed up to 6 Å on each side of the interface, and the same atoms of each slab alone, for up to three pairs of endings. The values are those of the pair with the highest work of separation less the cost of its two cuts, which is the potential's less what the bare slabs gain in DFT. Band edges are those of the unstrained bulk crystals in HSE06, plus any spin–orbit shift from r²SCAN in VASP, lined up by the atoms' potentials in each slab's middle, and followed to the interface along any field there.", "check_against_measurements": {"summary": "The valence offsets were compared with published measurements on 103 pairs, whatever face was measured, and the conduction offsets on 40, many of them derived from measured gaps. They were 0.91 and 0.93 eV off (root mean square). Half of the valence offsets were within 0.38 eV, but 19 missed by over 1 eV, and the worst by 3.9 eV. Sorted afterwards, those with a face that is said to be made neutral by a partly filled plane, or with a warning of a field, did no better than predicting no change, and those with a gap of over 6 eV were about 1.2 eV off. The work and the dipole are unchecked. About a fifth of the library was added after this comparison: most of its magnets, ordered alloys and semimetals, every crystal of over 24 atoms, and those with Pr, Nd or a noble gas.", "properties": {"valence offset": {"bar": "missed, with a mean error in a change of 0.92 eV, against a bar of 0.35 and 1.76 for predicting no change", "least_change_taken_as_resolved": "0.95 eV"}, "conduction offset": {"bar": "missed, with a mean error in a change of 0.70 eV, against a bar of 0.35 and 1.42 for predicting no change", "least_change_taken_as_resolved": "0.95 eV"}}}, "known_limit": "Our DFT code often warns that a k-mesh, which is shifted off Γ, lacks the crystal's symmetry. For 107 bulk crystals with that warning, the HSE06 gaps were within 0.1 eV of VASP's. Its effect on the slabs is untested.", "warnings": ["Spin–orbit coupling may close or invert Ge₂Sb₂Te₅'s gap, which these edges don't allow for, so they may be out by a few tenths of an eV.", "Ge₂Sb₂Te₅ is a small ordered cell, which stands for a crystal whose mixed atoms are usually disordered. Its gap and band edges may differ from a random one's by a few tenths of an eV.", "Nothing tests how far the two crystals would react in time, or whether this interface could be grown. Other faces, endings or oxygen contents can give very different values."], "caution": "Some of these results are doubtful; see the notes after them.", "substrate": {"formula": "SiC", "space_group": "F-43m", "lattice_lengths_A": [4.35, 4.35, 4.35], "face": "(110)", "cells_in_the_ending": 1, "outer_planes_before_relaxing": "SiC, SiC at 1.5 Å", "on_the_relaxed_bare_face": "each element's outermost atom lies at a depth of 0.0 Å for C and 0.2 Å for Si", "hse06_gap_eV": 2.22, "r2scan_rvv10_gap_without_spin_orbit_coupling_eV": 1.68, "spin_orbit_coupling_included": false, "bare_ionisation_energy_eV": 6.72, "bare_electron_affinity_eV": 4.49}, "film": {"formula": "Ge2Sb2Te5", "space_group": "P-3m1", "lattice_lengths_A": [4.243, 4.243, 17.33], "face": "(0001)", "cells_in_the_ending": 1, "outer_planes_before_relaxing": "Te, Sb at 1.7 Å", "on_the_relaxed_bare_face": "each element's outermost atom lies at a depth of 0.0 Å for Te, 1.6 Å for Sb and 5.3 Å for Ge", "note": "The lattice lengths are the unstrained crystal's, and the bare levels the strained film's.", "hse06_gap_eV": 0.33, "r2scan_rvv10_gap_without_spin_orbit_coupling_eV": 0.37, "spin_orbit_coupling_included": true, "bare_ionisation_energy_eV": 4.85, "bare_electron_affinity_eV": 4.52}, "fit": "4 cells of Ge₂Sb₂Te₅(0001) on 5 of SiC(110), with [11-20] along [001], in 66.9 Å² and 192 atoms; the film is strained by +4.6% and +2.5% in the plane and −3.4% along its normal", "values": {"valence_offset_eV": 1.31, "conduction_offset_eV": -0.58, "work_of_separation_J_per_m2": 0.91, "shortest_distance_across_A": 2.19, "interface_dipole_eV": -0.56, "alignment": "straddling (type I), with the lower conduction edge in Ge₂Sb₂Te₅ and the higher valence edge in Ge₂Sb₂Te₅"}, "standard_errors": {}, "definitions": {"valence_offset_eV": "The film's valence edge less the substrate's.", "conduction_offset_eV": "The film's conduction edge less the substrate's.", "work_of_separation_J_per_m2": "The energy to part the interface into two relaxed slabs, with the film still strained.", "shortest_distance_across_A": "The shortest distance between an atom of the substrate and one of the film.", "interface_dipole_eV": "How far joining raises the film's levels against the substrate's, from where a common vacuum level puts them."}, "search": ["the learned potential PET-MAD, with D3's dispersion, relaxed 32 placings, and has a work of separation of 0.83 J/m² for this one", "SiC ends, before relaxing and in one cell of its face, in SiC, SiC at 1.5 Å", "Ge₂Sb₂Te₅ ends, before relaxing and in one cell of its face, in Te, Sb at 1.7 Å"], "other_endings": [], "bonding": "shortest distance across 2.19 Å (Te–C, the film's atom first); contacts within 1.17 times their covalent radii and 0.7 Å of both atoms' shortest: Te–C 3.0 per nm² at 2.19–2.42 Å, Te–Si 6.0 per nm² at 2.61–2.80 Å, Sb–Si 1.5 per nm² at 2.61 Å", "structure": {"cell_A": [[0.0, 4.35, 0.0], [-15.381, 0.0, 0.0], [0.0, 0.0, 64.0]], "symbols": "Si C Si C Si C Si C Si C Si C Si C Si C Si C Si C Si C Si C Si C Si C Si C Si C Si C Si C Si C Si C Si C Si C Si C Si C Si C Si C Si C Si C Si C Si C Si C Si C Si C Si C Si C Si C Si C Si C Si C Si C Si C Si C Si C Si C Si C Si C Si C Si C Si C Si C Si C Si C Si C Si C Si C Si C Si C Si C Si C Si C Te Sb Te Ge Te Ge Te Sb Te Te Sb Te Ge Te Ge Te Sb Te Te Sb Te Ge Te Ge Te Sb Te Te Sb Te Ge Te Ge Te Sb Te Te Sb Te Ge Te Ge Te Sb Te Te Sb Te Ge Te Ge Te Sb Te Te Sb Te Ge Te Ge Te Sb Te Te Sb Te Ge Te Ge Te Sb Te", "substrate_atoms": 120, "positions_from_the_learned_potential_A": [[-10.77, 1.95, 7.38], [-12.31, 1.13, 7.14], [-12.31, 0.0, 8.61], [-10.77, 3.29, 8.65], [-10.77, 2.17, 10.22], [-12.31, 1.08, 10.19], [-12.31, 0.0, 11.73], [-10.77, 3.27, 11.73], [-10.77, 2.18, 13.27], [-12.3, 1.09, 13.27], [-12.3, 0.0, 14.81], [-10.77, 3.26, 14.81], [-10.77, 2.18, 16.35], [-12.3, 1.09, 16.35], [-12.3, 0.0, 17.88], [-10.77, 3.26, 17.88], [-10.78, 2.18, 19.42], [-12.31, 1.09, 19.43], [-12.31, 0.02, 20.98], [-10.77, 3.27, 20.94], [-10.76, 2.21, 22.52], [-12.29, 1.13, 22.55], [-12.29, 4.23, 24.0], [-10.71, 3.33, 23.98], [-7.69, 1.95, 7.38], [-9.23, 1.13, 7.14], [-9.23, 0.0, 8.61], [-7.69, 3.29, 8.65], [-7.69, 2.17, 10.22], [-9.23, 1.08, 10.19], [-9.23, 0.0, 11.73], [-7.69, 3.27, 11.73], [-7.69, 2.18, 13.27], [-9.23, 1.09, 13.27], [-9.23, 0.0, 14.81], [-7.69, 3.26, 14.81], [-7.69, 2.18, 16.35], [-9.23, 1.09, 16.35], [-9.23, 0.0, 17.88], [-7.69, 3.26, 17.88], [-7.69, 2.17, 19.4], [-9.23, 1.09, 19.4], [-9.24, 4.34, 20.91], [-7.68, 3.26, 20.94], [-7.69, 2.13, 22.43], [-9.22, 1.12, 22.41], [-9.25, 4.34, 23.85], [-7.75, 3.22, 23.95], [-4.62, 1.95, 7.38], [-6.15, 1.13, 7.14], [-6.15, 0.0, 8.61], [-4.62, 3.29, 8.65], [-4.62, 2.17, 10.22], [-6.15, 1.08, 10.19], [-6.15, 0.0, 11.73], [-4.62, 3.27, 11.73], [-4.61, 2.18, 13.27], [-6.15, 1.09, 13.27], [-6.15, 0.0, 14.81], [-4.61, 3.26, 14.81], [-4.61, 2.18, 16.35], [-6.15, 1.09, 16.35], [-6.15, 0.0, 17.88], [-4.61, 3.26, 17.88], [-4.61, 2.17, 19.41], [-6.15, 1.08, 19.43], [-6.15, 4.33, 20.96], [-4.62, 3.25, 20.95], [-4.62, 2.13, 22.47], [-6.16, 1.03, 22.56], [-6.15, 4.18, 24.11], [-4.58, 3.21, 23.98], [-1.54, 1.95, 7.38], [-3.08, 1.13, 7.14], [-3.08, 0.0, 8.61], [-1.54, 3.29, 8.65], [-1.54, 2.17, 10.22], [-3.08, 1.08, 10.19], [-3.08, 0.0, 11.73], [-1.54, 3.27, 11.73], [-1.54, 2.18, 13.27], [-3.08, 1.09, 13.27], [-3.08, 0.0, 14.81], [-1.54, 3.26, 14.81], [-1.54, 2.18, 16.35], [-3.08, 1.09, 16.35], [-3.08, 0.0, 17.88], [-1.54, 3.26, 17.88], [-1.53, 2.17, 19.42], [-3.08, 1.09, 19.41], [-3.07, 4.34, 20.93], [-1.54, 3.27, 20.94], [-1.54, 2.2, 22.51], [-3.08, 1.1, 22.45], [-3.08, 4.3, 23.89], [-1.57, 3.34, 23.97], [-13.85, 1.95, 7.38], [-0.0, 1.13, 7.14], [-0.0, 0.0, 8.61], [-13.84, 3.29, 8.65], [-13.84, 2.17, 10.22], [-0.0, 1.08, 10.19], [-0.0, 0.0, 11.73], [-13.84, 3.27, 11.73], [-13.84, 2.18, 13.27], [0.0, 1.09, 13.27], [-15.38, 0.0, 14.81], [-13.84, 3.26, 14.81], [-13.84, 2.18, 16.35], [-15.38, 1.09, 16.35], [0.0, 0.0, 17.88], [-13.84, 3.26, 17.88], [-13.84, 2.19, 19.44], [-15.38, 1.09, 19.42], [-15.37, 0.02, 20.98], [-13.84, 3.27, 20.98], [-13.84, 2.21, 22.58], [-0.01, 1.13, 22.52], [-0.0, 4.29, 24.0], [-13.85, 3.34, 24.03], [-4.84, 3.39, 56.86], [-6.28, 1.24, 55.22], [-3.6, 1.21, 53.28], [-5.18, 3.43, 51.62], [-6.19, 1.21, 49.92], [-3.9, 1.25, 48.23], [-4.94, 3.38, 46.61], [-6.41, 1.23, 44.65], [-3.7, 1.21, 43.01], [-4.95, 3.39, 40.08], [-6.37, 1.25, 38.46], [-3.66, 1.22, 36.51], [-5.18, 3.43, 34.87], [-6.19, 1.21, 33.18], [-3.9, 1.25, 31.49], [-4.79, 3.4, 29.8], [-6.2, 0.62, 26.6], [-3.83, 1.86, 25.73], [-0.99, 1.21, 56.86], [-2.44, 3.42, 55.22], [-15.13, 3.38, 53.28], [-1.33, 1.26, 51.62], [-2.35, 3.39, 49.92], [-0.06, 3.43, 48.23], [-1.09, 1.21, 46.61], [-2.57, 3.41, 44.65], [-15.24, 3.38, 43.01], [-1.1, 1.21, 40.08], [-2.53, 3.43, 38.46], [-15.2, 3.39, 36.51], [-1.33, 1.26, 34.87], [-2.35, 3.39, 33.18], [-0.06, 3.43, 31.49], [-1.21, 1.18, 29.98], [-2.55, 4.05, 27.9], [-0.47, 1.53, 26.02], [-12.53, 3.39, 56.86], [-13.97, 1.24, 55.22], [-11.29, 1.21, 53.28], [-12.87, 3.43, 51.62], [-13.88, 1.21, 49.92], [-11.59, 1.25, 48.23], [-12.63, 3.38, 46.61], [-14.1, 1.23, 44.65], [-11.39, 1.21, 43.01], [-12.64, 3.39, 40.08], [-14.06, 1.25, 38.46], [-11.35, 1.22, 36.51], [-12.87, 3.43, 34.87], [-13.88, 1.21, 33.18], [-11.59, 1.25, 31.49], [-12.66, 3.34, 29.92], [-14.14, 1.02, 28.09], [-11.88, 1.23, 26.33], [-8.68, 1.21, 56.86], [-10.13, 3.42, 55.22], [-7.44, 3.38, 53.28], [-9.02, 1.26, 51.62], [-10.04, 3.39, 49.92], [-7.75, 3.43, 48.23], [-8.78, 1.21, 46.61], [-10.26, 3.41, 44.65], [-7.55, 3.38, 43.01], [-8.8, 1.21, 40.08], [-10.22, 3.43, 38.46], [-7.51, 3.39, 36.51], [-9.02, 1.26, 34.87], [-10.04, 3.39, 33.18], [-7.75, 3.43, 31.49], [-8.82, 1.13, 29.73], [-10.45, 3.67, 28.08], [-8.5, 1.98, 25.61]], "relaxed_positions_A": [[-10.77, 1.95, 7.38], [-12.31, 1.13, 7.14], [-12.31, 0.0, 8.61], [-10.77, 3.29, 8.65], [-10.77, 2.17, 10.22], [-12.31, 1.08, 10.19], [-12.31, 0.0, 11.73], [-10.77, 3.27, 11.73], [-10.77, 2.18, 13.27], [-12.3, 1.09, 13.27], [-12.3, 0.0, 14.81], [-10.77, 3.26, 14.81], [-10.77, 2.18, 16.35], [-12.3, 1.09, 16.35], [-12.3, 0.0, 17.88], [-10.77, 3.26, 17.88], [-10.77, 2.18, 19.42], [-12.3, 1.09, 19.43], [-12.3, 0.02, 20.99], [-10.77, 3.27, 20.95], [-10.75, 2.21, 22.52], [-12.28, 1.13, 22.56], [-12.28, 4.25, 24.01], [-10.7, 3.33, 24.01], [-7.69, 1.95, 7.38], [-9.23, 1.13, 7.14], [-9.23, 0.0, 8.61], [-7.69, 3.29, 8.65], [-7.69, 2.17, 10.22], [-9.23, 1.08, 10.19], [-9.23, 0.0, 11.73], [-7.69, 3.27, 11.73], [-7.69, 2.18, 13.27], [-9.23, 1.09, 13.27], [-9.23, 0.0, 14.81], [-7.69, 3.26, 14.81], [-7.69, 2.18, 16.35], [-9.23, 1.09, 16.35], [-9.23, 0.0, 17.88], [-7.69, 3.26, 17.88], [-7.68, 2.17, 19.41], [-9.22, 1.09, 19.4], [-9.23, 4.34, 20.92], [-7.68, 3.26, 20.94], [-7.68, 2.13, 22.45], [-9.22, 1.12, 22.41], [-9.24, 4.35, 23.85], [-7.75, 3.23, 23.97], [-4.62, 1.95, 7.38], [-6.15, 1.13, 7.14], [-6.15, 0.0, 8.61], [-4.62, 3.29, 8.65], [-4.62, 2.17, 10.22], [-6.15, 1.08, 10.19], [-6.15, 0.0, 11.73], [-4.62, 3.27, 11.73], [-4.61, 2.18, 13.27], [-6.15, 1.09, 13.27], [-6.15, 0.0, 14.81], [-4.61, 3.26, 14.81], [-4.61, 2.18, 16.35], [-6.15, 1.09, 16.35], [-6.15, 0.0, 17.88], [-4.61, 3.26, 17.88], [-4.61, 2.17, 19.42], [-6.15, 1.08, 19.44], [-6.14, 4.33, 20.97], [-4.61, 3.24, 20.97], [-4.61, 2.13, 22.5], [-6.16, 1.03, 22.57], [-6.14, 4.18, 24.11], [-4.57, 3.2, 24.02], [-1.54, 1.95, 7.38], [-3.08, 1.13, 7.14], [-3.08, 0.0, 8.61], [-1.54, 3.29, 8.65], [-1.54, 2.17, 10.22], [-3.08, 1.08, 10.19], [-3.08, 0.0, 11.73], [-1.54, 3.27, 11.73], [-1.54, 2.18, 13.27], [-3.08, 1.09, 13.27], [-3.08, 0.0, 14.81], [-1.54, 3.26, 14.81], [-1.54, 2.18, 16.35], [-3.08, 1.09, 16.35], [-3.08, 0.0, 17.88], [-1.54, 3.26, 17.88], [-1.53, 2.17, 19.43], [-3.07, 1.08, 19.42], [-3.06, 4.33, 20.95], [-1.53, 3.26, 20.96], [-1.53, 2.19, 22.52], [-3.07, 1.08, 22.48], [-3.08, 4.27, 23.93], [-1.53, 3.31, 24.01], [-13.85, 1.95, 7.38], [-0.0, 1.13, 7.14], [-0.0, 0.0, 8.61], [-13.84, 3.29, 8.65], [-13.84, 2.17, 10.22], [-0.0, 1.08, 10.19], [-0.0, 0.0, 11.73], [-13.84, 3.27, 11.73], [-13.84, 2.18, 13.27], [0.0, 1.09, 13.27], [-15.38, 0.0, 14.81], [-13.84, 3.26, 14.81], [-13.84, 2.18, 16.35], [-15.38, 1.09, 16.35], [0.0, 0.0, 17.88], [-13.84, 3.26, 17.88], [-13.84, 2.19, 19.44], [-15.38, 1.09, 19.43], [-15.37, 0.01, 20.98], [-13.83, 3.27, 20.98], [-13.83, 2.21, 22.58], [0.01, 1.12, 22.52], [0.03, 4.3, 24.0], [-13.83, 3.33, 24.06], [-4.95, 3.45, 56.91], [-6.39, 1.31, 55.27], [-3.71, 1.27, 53.33], [-5.29, 3.5, 51.66], [-6.3, 1.28, 49.97], [-4.01, 1.32, 48.28], [-5.05, 3.45, 46.65], [-6.52, 1.3, 44.69], [-3.81, 1.27, 43.06], [-5.06, 3.45, 40.13], [-6.49, 1.32, 38.5], [-3.77, 1.28, 36.55], [-5.29, 3.5, 34.91], [-6.3, 1.28, 33.22], [-4.01, 1.32, 31.53], [-4.94, 3.45, 29.84], [-6.26, 0.62, 26.6], [-3.84, 1.81, 25.85], [-1.1, 1.28, 56.91], [-2.55, 3.48, 55.27], [-15.24, 3.45, 53.33], [-1.45, 1.32, 51.66], [-2.46, 3.45, 49.97], [-0.17, 3.49, 48.28], [-1.2, 1.27, 46.65], [-2.68, 3.47, 44.69], [-15.35, 3.45, 43.06], [-1.22, 1.28, 40.13], [-2.64, 3.49, 38.5], [-15.31, 3.46, 36.55], [-1.45, 1.32, 34.91], [-2.46, 3.45, 33.22], [-0.17, 3.49, 31.53], [-1.28, 1.25, 29.99], [-2.77, 4.05, 28.05], [-0.52, 1.55, 25.98], [-12.64, 3.45, 56.91], [-14.08, 1.31, 55.27], [-11.4, 1.27, 53.33], [-12.98, 3.5, 51.66], [-13.99, 1.28, 49.97], [-11.7, 1.32, 48.28], [-12.74, 3.45, 46.65], [-14.21, 1.3, 44.69], [-11.5, 1.27, 43.06], [-12.75, 3.45, 40.13], [-14.18, 1.32, 38.5], [-11.46, 1.28, 36.55], [-12.98, 3.5, 34.91], [-13.99, 1.28, 33.22], [-11.7, 1.32, 31.53], [-12.74, 3.47, 29.99], [-14.23, 1.06, 28.09], [-11.94, 1.29, 26.33], [-8.8, 1.28, 56.91], [-10.24, 3.48, 55.27], [-7.55, 3.45, 53.33], [-9.14, 1.32, 51.66], [-10.15, 3.45, 49.97], [-7.86, 3.49, 48.28], [-8.9, 1.27, 46.65], [-10.37, 3.47, 44.69], [-7.66, 3.45, 43.06], [-8.91, 1.28, 40.13], [-10.33, 3.49, 38.5], [-7.62, 3.46, 36.55], [-9.14, 1.32, 34.91], [-10.15, 3.45, 33.22], [-7.86, 3.49, 31.53], [-8.93, 1.22, 29.78], [-10.56, 3.76, 28.15], [-8.56, 2.02, 25.61]], "largest_force_eV_per_A": 0.032}, "notes_on_the_results": {"warnings": ["Alone, the slab of SiC has states deep in its gap, as a face that isn't fully reconstructed does. Its bare levels, the dipole and the work may therefore be far from a real surface's, and so may the line-up where the crystals hardly bond.", "The slab of Ge₂Sb₂Te₅ carries a field, by which its levels are put 0.14 eV lower at the interface than in its middle. The values are less sure for that.", "The joined cell has rearranged, moving an atom of Te in Ge₂Sb₂Te₅ by 2.0 Å, and another search could end elsewhere.", "The crystals have begun to react or mix, and the values include that. These atoms have lost at least half of their shortest bonds to their own crystal, and are bonded to the other: 1 Sb of Ge₂Sb₂Te₅ (from Te to Si)."]}, "run_times": ["structure search with the learned potential PET-MAD and D3 (192 atoms): 360 s on 16 vCPUs (Intel Xeon).", "r²SCAN+rVV10 potentials and edges of a bulk crystal in our DFT code, 2 runs (2 to 9 atoms): 6 to 9 s each on 16 vCPUs (AMD EPYC, Intel Xeon).", "HSE06 band edges of a bulk crystal in our DFT code, 2 runs (2 to 9 atoms): 8 to 17 s each on 16 vCPUs (AMD EPYC, Intel Xeon).", "r²SCAN+rVV10 relaxation of a slab in our DFT code, 3 runs (72 to 192 atoms): 53 to 932 s each on 16 vCPUs (AMD EPYC).", "r²SCAN+rVV10 single point of a slab in our DFT code, 3 runs (72 to 192 atoms): 48 to 537 s each on 16 vCPUs (AMD EPYC, Intel Xeon)."]}